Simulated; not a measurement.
{"subject": "Segregation of Ru to the Σ5 (310)[001] symmetric tilt boundary of W (bcc)", "series": ["Guests at the Σ5 (310)[001] symmetric tilt boundary of W (bcc), in which the guest changes", "Ru at the grain boundaries of W (bcc), in which the boundary changes", "Ru at the Σ5 (310)[001] symmetric tilt boundary of bcc metals, in which the host changes"], "method": "Plane-wave PAW r²SCAN, at a cutoff of 450 eV, with no spin–orbit coupling, zero-point energy or entropy. The periodic cell has 130 sites and one guest for every 0.79 nm² of the boundary, 9.4 Å from its images. Its size is fixed, and its second boundary, whose atoms are held, is 13.3 Å away. The learned potential PET-MAD proposed forms at the boundary from 19 starts. r²SCAN relaxed 4 of those forms, mostly the likeliest to be lowest. The perfect crystal, in a cell of 128 sites, was searched likewise. The starts had the guest both on sites and in holes, and an atom that it replaces goes to the perfect crystal. A guest beside a vacancy wasn't tried, and a large one may lie lower there. Relaxations ran to 0.015 eV/Å, looser than the program's default, on 5 k-points with a Gaussian smearing of 0.25 eV. Each energy is a single point on 26 k-points, at a smearing of 0.15 eV, with a search for lower electronic states, extrapolated to no smearing. In those the program solves a few k-points and interpolates to the rest, which isn't its default, and the search's trials take a coarser mesh. The other cells' meshes are about as dense. The other methods are such single points on r²SCAN's lowest structures, scaled to their own volume of W: PBEsol (360 eV, lengths × 0.9952) and RPBE (360 eV, lengths × 1.0091). Neighbours are an element's atoms up to 1.25 times as far as its nearest. A segregation energy is a form's energy less that of the guest's lowest form in the perfect crystal, so a negative one means that the boundary binds it. Whether the guest would dissolve or precipitate isn't tested.", "known_errors": "In our tests on 14 cases in metals, twice the area moved the lowest segregation energy by 0.04 eV on average (6% of the mean size, and at most 0.20 eV), and the change in the work of separation by 0.05 eV on average (5% of the mean size, and at most 0.39 eV). Harder searches on other potentials found a form over 0.05 eV lower, in the bulk or at the boundary, in none of 40 random cases, and on the faces in 1 of 40.", "lab_check": "This sort missed its lab check, of segregation energies in metals. Differences between guests' enthalpies in one metal were off by 0.43 eV, or 139% of their measured size. The median of three of our higher-energy boundaries stood for a polycrystal. Ours is the lowest site's energy at 0 K, while a measurement is made hot, and averages over many sites.", "clean_boundary": {"method": "r²SCAN", "crystal": "bcc", "sigma": 5, "disorientation_deg": 36.87, "energy_J_m2": 2.387, "excess_volume_A": 0.31, "work_of_separation_J_m2": 5.77, "roomiest_hole_radius_A": 2.23, "roomiest_hole_radius_in_the_bulk_A": 1.77, "repeat_in_coincidence_cells": 1, "found_by": "A search of 2,115 trials on interatomic potentials, ranked by the learned PET-MAD, varied the grains' slide, the boundary's number of atoms and its repeat, at the crystal's composition. r²SCAN relaxed the lowest candidates, and this is the lowest of those that ended soundly, or the simplest that ties with it."}, "in_the_perfect_crystal": [{"form": "in place of W", "r²SCAN": {"site_without_the_guest": {"neighbours": "14 W at a mean 2.92 Å", "Voronoi_volume_A3": 15.9}, "guest_to_neighbours_A": {"W": [2.75, 2.75, 2.75, 2.75, 2.75, 2.75, 2.75, 2.76, 3.14, 3.14, 3.14, 3.14, 3.15, 3.15]}, "guest_Voronoi_volume_A3": 16.0, "largest_move_of_the_host_A": 0.02, "guest_Bader_charge_e": -0.75}}], "at_the_boundary": [{"form": "in place of W, 1.2 Å from the plane", "such_places_per_nm2": 12.6, "r²SCAN": {"site_without_the_guest": {"neighbours": "11 W at a mean 2.89 Å", "Voronoi_volume_A3": 16.9}, "guest_to_neighbours_A": {"W": [2.52, 2.64, 2.65, 2.65, 2.72, 2.74, 3.05, 3.09, 3.09, 3.1]}, "guest_Voronoi_volume_A3": 16.5, "largest_move_of_the_host_A": 0.1, "guest_Bader_charge_e": -0.75, "segregation_energy_eV": -1.04}}, {"form": "in place of W, on the plane (the roomiest site)", "such_places_per_nm2": 6.3, "r²SCAN": {"site_without_the_guest": {"neighbours": "14 W at a mean 3.03 Å", "Voronoi_volume_A3": 18.0}, "guest_to_neighbours_A": {"W": [2.63, 2.63, 2.73, 2.73, 2.97, 2.98, 3.12, 3.12, 3.14, 3.15, 3.17, 3.18]}, "guest_Voronoi_volume_A3": 17.8, "largest_move_of_the_host_A": 0.04, "guest_Bader_charge_e": -0.64, "segregation_energy_eV": -0.69}}, {"form": "in place of W, 2.1 Å from the plane", "such_places_per_nm2": 12.6, "r²SCAN": {"site_without_the_guest": {"neighbours": "13 W at a mean 2.92 Å", "Voronoi_volume_A3": 16.5}, "guest_to_neighbours_A": {"W": [2.66, 2.68, 2.7, 2.72, 2.72, 2.72, 2.85, 3.07, 3.07, 3.09, 3.14, 3.16, 3.19]}, "guest_Voronoi_volume_A3": 16.2, "largest_move_of_the_host_A": 0.11, "guest_Bader_charge_e": -0.8, "segregation_energy_eV": -0.62}}, {"form": "in place of W, 3.2 Å from the plane (the tightest site)", "such_places_per_nm2": 12.6, "r²SCAN": {"site_without_the_guest": {"neighbours": "13 W at a mean 2.90 Å", "Voronoi_volume_A3": 15.9}, "guest_to_neighbours_A": {"W": [2.68, 2.73, 2.73, 2.74, 2.74, 2.75, 2.76, 2.77, 3.12, 3.13, 3.13, 3.16, 3.18]}, "guest_Voronoi_volume_A3": 15.9, "largest_move_of_the_host_A": 0.03, "guest_Bader_charge_e": -0.76, "segregation_energy_eV": -0.16}}], "lowest_form": {"segregation_energy_eV": {"r²SCAN": -1.04, "PBEsol": -0.99, "RPBE": -0.96}, "agreement": "The methods agree on the sign. In r²SCAN, PBEsol and RPBE the boundary binds the guest. They span 0.08 eV, or 8% of the largest."}, "cohesion": {"method": "The cell is parted at the weakest cut that was found for the clean boundary (others may be as weak) by 13 Å of vacuum, with a dipole correction, and relaxed. The change in the work of separation is the guest's energy on the faces less that in its lowest form at the boundary (Rice and Wang's measure), so a positive one strengthens it and a negative one embrittles it. This is ideal brittle parting, with no plasticity, and it matters only as far as the guest gathers there. r²SCAN relaxed 3 of the potential's forms on the faces.", "lab_check": "This sort passed its lab check, of the sign of a guest's effect on cohesion in metals. Most of those measurements are loose, and the size of the change is unchecked.", "with_the_guest_in_its_lowest_form_on_or_just_under_either_face": {"form": "added, 0.9 Å beyond the outermost plane of a face", "r²SCAN": {"guest_to_neighbours_A": {"W": [2.54, 2.54, 2.6, 2.6, 2.85, 3.17]}, "largest_move_of_the_host_A": 0.08, "guest_Bader_charge_e": -0.83, "change_in_work_function_eV": 0.0, "segregation_energy_eV": -1.74}, "change_in_work_of_separation_eV_per_guest": {"r²SCAN": -0.7, "PBEsol": -0.56, "RPBE": -0.71}, "at_this_coverage": {"r²SCAN": {"J_m2": -0.14, "percent_of_the_clean_work": -2.4}}, "agreement": "The methods agree on the sign. In r²SCAN, PBEsol and RPBE it lowers the work of separation of the boundary. They span 0.15 eV, or 21% of the largest."}, "with_the_guest_left_where_that_cut_finds_it": {"form": "in place of W, in the outermost plane of a face", "r²SCAN": {"site_without_the_guest": {"neighbours": "8 W at a mean 2.87 Å"}, "guest_to_neighbours_A": {"W": [2.56, 2.56, 2.61, 2.62, 2.86, 3.14, 3.14]}, "largest_move_of_the_host_A": 0.05, "guest_Bader_charge_e": -0.73, "change_in_work_function_eV": 0.03, "segregation_energy_eV": -1.53}, "change_in_work_of_separation_eV_per_guest": {"r²SCAN": -0.49, "PBEsol": -0.44, "RPBE": -0.51}, "at_this_coverage": {"r²SCAN": {"J_m2": -0.1, "percent_of_the_clean_work": -1.7}}, "agreement": "The methods agree on the sign. In r²SCAN, PBEsol and RPBE it lowers the work of this parting, which isn't the easiest. They span 0.07 eV, or 14% of the largest."}}, "structure": {"about": "The lowest form at the boundary, relaxed in r²SCAN, in Å, from the guest outwards. The boundary is normal to z.", "cell": [[7.922, 5.011, 0.0], [-7.922, 5.011, 0.0], [0.0, 0.0, 26.677]], "atoms": "Ru 0.00 0.00 0.00; W -0.60 -0.02 2.45; W 1.53 -1.99 -0.83; W -1.59 1.00 -1.86; W 1.58 1.01 -1.88; W 1.29 2.02 1.30; W -1.62 -2.04 -0.86; W -0.01 -1.02 -2.88; W -0.02 2.97 -0.85; W -3.09 -0.01 0.06; W -1.90 2.07 1.31; W 3.20 -0.01 0.05; W -0.29 -2.98 1.27; W 2.54 -0.02 2.54; W 1.01 -2.02 3.43; W 2.87 -2.98 1.28; W -0.01 1.99 -3.87; W 3.15 -1.02 -2.88; W -3.17 -1.02 -2.88; W 0.00 -4.01 -1.86; W 3.15 2.99 -0.85; W -2.15 -2.00 3.41; W -3.82 -0.01 2.52; W -0.57 2.99 3.43; W 1.00 1.00 4.44; W -2.16 1.00 4.43; W 4.47 2.02 1.28; W 1.58 -0.01 -4.87; W -1.59 -0.01 -4.87; W 1.57 -3.01 -3.86; W -1.59 -3.02 -3.87; W -1.59 3.98 -2.88; W 1.58 3.99 -2.88; W 4.74 1.00 -1.87; W -4.76 1.00 -1.86; W 4.72 -2.02 -0.86; W 2.59 2.99 3.43; W 3.16 2.00 -3.87; W -3.18 2.00 -3.88; W -0.59 -1.01 5.45; W 4.18 -2.02 3.43; W -0.58 -4.00 4.45; W 2.58 -1.02 5.47; W 4.17 1.01 4.45; W 0.00 -2.01 -5.88; W 5.70 -0.01 2.53; W -6.28 -0.02 0.06; W 6.38 -0.03 0.06; W -3.75 -1.01 5.46; W -0.59 2.00 6.45; W -1.58 3.00 -5.88; W 1.58 3.00 -5.88; W 4.75 -0.01 -4.87; W -4.76 -0.01 -4.87; W 1.00 3.99 5.46; W 0.00 1.00 -6.88; W 3.17 -2.01 -5.88; W -3.17 -2.01 -5.88; W 0.00 5.00 -4.87; W -5.34 1.01 4.45; W 1.00 -3.01 6.45; W 2.58 2.00 6.45; W -6.99 -0.01 2.52; W -2.17 -3.01 6.45; W 0.99 0.00 7.45; W 3.17 1.00 -6.88; W -3.17 1.00 -6.88; W -3.75 2.00 6.45; W -2.17 0.00 7.44; W 5.75 -1.02 5.46; W -1.58 -1.00 -7.87; W 1.59 -1.00 -7.87; W 4.16 0.00 7.45; W -0.59 -2.01 8.46; W 0.00 4.01 -7.87; W 0.99 3.00 8.46; W 2.58 -2.01 8.46; W -5.34 0.00 7.45; W -2.18 3.00 8.46; W -1.58 1.99 -8.88; W 1.59 1.99 -8.88; W -4.75 -1.00 -7.87; W 4.76 -1.00 -7.87; W 0.01 -3.02 -8.88; W 6.34 1.00 -6.88; W -6.34 1.00 -6.88; W -3.76 -2.01 8.46; W -0.59 1.00 9.46; W 2.58 1.00 9.46; W 0.00 0.00 -9.90; W -3.76 1.00 9.46; W -4.75 1.99 -8.88; W 4.76 1.99 -8.88; W 0.99 -4.01 9.46; W 3.17 0.00 -9.90; W -3.17 0.00 -9.90; W 7.33 0.00 7.45; W 0.99 -1.00 10.45; W -2.18 -1.00 10.45; W -1.51 -2.00 -10.82; W 5.75 1.00 9.46; W 1.66 -2.00 -10.82; W -0.60 4.01 10.45; W 0.08 3.01 -10.82; W 4.16 -1.00 10.45; W -3.09 3.01 -10.82; W 0.99 1.99 11.46; W -6.34 0.00 -9.90; W 6.34 0.00 -9.90; W -5.35 -1.00 10.45; W -2.18 1.99 11.46; W -0.60 -3.02 11.46; W -4.68 -2.00 -10.82; W 2.57 -3.02 11.46; W 1.29 0.96 -12.05; W -1.88 0.97 -12.05; W 4.16 1.99 11.46; W -0.59 0.00 12.48; W -0.30 -4.05 -12.05; W 2.58 0.00 12.48; W 4.46 0.96 -12.05; W -3.76 0.00 12.48; W -5.05 0.96 -12.05; W 0.92 -2.00 -13.28; W -2.25 -2.00 -13.28; W -0.67 3.01 -13.28; W 5.74 0.00 12.48; W 2.50 3.01 -13.28; W 4.09 -2.00 -13.28; W -6.93 0.00 12.48"}, "run_times": ["relaxations with the learned potential PET-MAD, which propose the guest's sites, 3 runs (128 to 130 atoms): 57 to 96 s each on 16 vCPUs (AMD EPYC, Intel Xeon).", "r²SCAN relaxation, 10 runs (128 to 130 atoms): 278 to 1,013 s each on 8 vCPUs (AMD EPYC, Intel Xeon).", "r²SCAN single point, with a search for lower electronic states, in the DFT code, 7 runs (128 to 130 atoms): 727 to 2,229 s each on 16 vCPUs (AMD EPYC, AMD EPYC 9755, Intel Xeon).", "PBEsol stresses of the perfect crystal, for its lattice, in the DFT code (1 atoms): 4 s on 16 vCPUs (AMD EPYC).", "PBEsol single point, with a search for lower electronic states, in the DFT code, 3 runs (128 to 130 atoms): 153 to 761 s each on 16 vCPUs (Intel Xeon, Intel Xeon 6975P-C, Intel Xeon Platinum 8488C).", "RPBE stresses of the perfect crystal, for its lattice, in the DFT code (1 atoms): 5 s on 16 vCPUs (AMD EPYC).", "RPBE single point, with a search for lower electronic states, in the DFT code, 4 runs (128 to 130 atoms): 200 to 744 s each on 16 vCPUs (AMD EPYC, Intel Xeon, Intel Xeon Platinum 8488C).", "PBEsol single point, with a search for lower electronic states, in the DFT code, 4 runs (130 to 131 atoms): 22 to 54 s each on one H100.", "r²SCAN relaxation, 7 runs (130 to 131 atoms): 16 to 25 s each on one H100.", "r²SCAN single point, with a search for lower electronic states, in the DFT code, 3 runs (130 to 131 atoms): 68 to 76 s each on one H100.", "RPBE single point, with a search for lower electronic states, in the DFT code, 3 runs (130 to 131 atoms): 31 to 52 s each on one H100."]}